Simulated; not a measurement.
{"formula": "Sr2Ni3P3", "space_group": "Immm", "property": "orbital make-up of the electronic states", "method": {"name": "r²SCAN, with Löwdin's projections of the states", "program": "our DFT code", "known_error": "In our tests on 61 crystals, our DFT code and VASP agreed within 0.05 eV on a centre and 1 point on a share nine times in ten, but another choice of orbitals often changes a share by 10 to 60% of itself, and typically moves a centre by 0.1 eV, or by 0.3 for an early metal's d and 0.7 for a metal's p."}, "notes": ["Our DFT code projects the states on free atoms' orbitals, made orthogonal by Löwdin's method, and our own script averages over energy, so counts and shares are approximate.", "A shell's centre is the mean energy of the middle 80% of its filled states, over all its element's atoms, and its marks are the means around their 10% and 90% points. Its count includes its share of the bonds, so a formally empty shell has one too.", "Energies are from the Fermi level, and states are counted down to −12 eV, or −17 for P 3p. A shell may have gaps between its marks, so its centre is a mean and needn't be a level. Weight in a distant band can pull a mark far out, and the centre too.", "Densities of states are of both spins, and are converged to about 5%, except beside narrow peaks and in dips. Those at the Fermi level are averaged over about 0.1 eV, so beside a steep edge they take in its tail.", "The rest of the states lies in shells that aren't named, such as most elements' outer s, or in no orbital, as between the atoms. Most metals' empty p shells aren't projected on, so their neighbours' counts and shares take in part of that weight.", "The empty d shell of Sr is projected on for the shares, and not for the counts.", "The d shell of Sr is wide enough to take in part of the neighbours' states, so its weight at the Fermi level can be too high."], "structure": {"cell": {"a": 3.957, "b": 4.103, "c": 33.357}, "sites": [["Sr", "4i", 0, 0, 0.1763], ["Sr", "4j", 0.5, 0, 0.0714], ["Ni", "2a", 0, 0, 0], ["Ni", "2c", 0.5, 0.5, 0], ["Ni", "4j", 0.5, 0, 0.2505], ["Ni", "4j", 0.5, 0, 0.392], ["P", "4i", 0, 0, 0.2825], ["P", "4i", 0, 0, 0.3617], ["P", "4j", 0.5, 0, 0.4612]], "relaxed_in": "r²SCAN", "starting_structure": "a guess, made by putting other elements into another crystal's structure, and relaxing or resizing it with learned potentials"}, "values": {"filled_shells": {"Ni 3d": {"electrons_per_atom": 9.0, "centre_eV": -1.89, "lower_mark_eV": -3.7, "upper_mark_eV": -0.7}, "P 3p": {"electrons_per_atom": 4.1, "centre_eV": -3.8, "lower_mark_eV": -5.9, "upper_mark_eV": -0.9}}, "states_at_the_fermi_level_per_eV_per_atom": 0.45, "mean_states_per_eV_per_atom_in_ranges_from_the_fermi_level": {"−1.5 to 0 eV": 0.98, "−0.3 to 0 eV": 0.61, "0 to 0.3 eV": 0.33, "0 to 1.5 eV": 0.35}, "shares_at_the_fermi_level_percent": {"Ni 3d": 56, "P 3p": 26, "Sr 4d": 11, "the rest": 7}, "states_at_the_fermi_level_per_eV_per_atom_of_its_element": {"Sr 4d": 0.19, "Ni 3d": 0.67, "P 3p": 0.31}}, "ground_state": {"method": "r²SCAN", "program": "our DFT code", "energy_above_hull_meV_per_atom": 93, "magnetic_order": "none"}, "notes_on_the_results": {"notes": ["Within 1.5 eV of the Fermi level the density of states, per eV and atom and averaged over about 0.1 eV, is highest (1.95) at the lower end of that range. Within 1.5 eV of the Fermi level it is lowest (0.24) at +0.55 eV."]}, "run_times": {"this_property": ["Our DFT code, r²SCAN single point with density of states, 2 runs (16 atoms, 9×9×9 k-mesh, 17×17×17 k-mesh for the density of states): 2.5 to 2.9 min each on 16 vCPUs (AMD EPYC).", "Of these, the runs added for the analysis of the shells (methods run: r²SCAN) used 46 vCPU-minutes.", "Of these, the runs added for the analysis of the Fermi level (methods run: r²SCAN) used 40 vCPU-minutes.", "A calculation may also rest on runs that weren't added for it."]}}